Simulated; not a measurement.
{"formula": "K(O2)4", "space_group": "P1", "property": "magnetic ground state among collinear orders", "method": {"name": "r²SCAN", "program": "dft", "known_error": "On insulators without a U in our tests, it told rightly whether a magnet has a net moment or is an antiferromagnet in 124 of 135, missed measured ordered moments by 0.4 μB on average, and gave an order to 9 of 22 that really have none. Its competing phases and elements may have used any of our builds. Put on one zero, their energies agreed within 0.13 meV per atom in nine of ten, but about one magnetic run in fifty ended in another state."}, "notes": ["The moments are spins alone, and a site's is that within a sphere whose radius is about 0.4 of its atom's shortest bond.", "A label such as O4 counts that element's sites, in the structure's order.", "Where the moments lie on non-metals, the gap in r²SCAN can be far narrower than a hybrid functional's."], "caution": "Some of these results are doubtful; see the notes after them.", "structure": {"cell": {"a": 5.064, "b": 5.317, "c": 6.039, "alpha": 100.49, "beta": 94.18, "gamma": 110.12}, "sites": [["K", "1a", 0, 0, 0], ["O", "1a", 0.0975, 0.1008, 0.5764], ["O", "1a", 0.165, 0.2906, 0.4769], ["O", "1a", 0.2859, 0.5415, 0.0207], ["O", "1a", 0.3822, 0.7212, 0.9092], ["O", "1a", 0.5131, 0.9237, 0.4208], ["O", "1a", 0.5743, 0.1047, 0.3162], ["O", "1a", 0.6487, 0.286, 0.8383], ["O", "1a", 0.731, 0.4754, 0.737]], "relaxed_in": "r²SCAN", "starting_structure": "a guess, made by putting other elements into another crystal's structure, and relaxing or resizing it with learned potentials"}, "values": {"magnetic_order": "ferrimagnetic", "kind_of_order_is_decided_in_this_method": false, "net_moment_μB_per_formula_unit": 3.0, "magnetisation_T": 0.24, "site_moments_μB": {"O4": 0.46, "O3": 0.46, "O8": 0.5, "O7": 0.49, "O1": 0.49, "O6": -0.52, "O2": 0.51, "O5": -0.56}, "list_of_orders": [{"order": "the ground state's order (spins opposed in none of the O4–O8 pairs at 2.70 Å, all of the O3–O5 pairs at 2.74 Å, all of the O1–O5 pairs at 2.74 Å, all at 2.81 Å and none of the O4–O7 pairs at 2.96 Å)", "energy_meV_per_magnetic_atom": -33}, {"order": "spins opposed in none of the O4–O8 pairs at 2.70 Å, all of the O3–O5 pairs at 2.74 Å, all of the O1–O5 pairs at 2.74 Å, all at 2.81 Å and all of the O4–O7 pairs at 2.96 Å", "energy_meV_per_magnetic_atom": -32}, {"order": "spins opposed in none of the O4–O8 pairs at 2.70 Å, all of the O3–O5 pairs at 2.74 Å, all of the O1–O5 pairs at 2.74 Å, none at 2.81 Å and none of the O4–O7 pairs at 2.96 Å", "energy_meV_per_magnetic_atom": -29}, {"order": "parallel spins", "energy_meV_per_magnetic_atom": 0}]}, "ground_state": {"method": "r²SCAN", "program": "dft", "energy_above_hull_meV_per_atom": 14}, "notes_on_the_results": {"notes": ["By their coarse meshes of k-points, the list's energies can be several meV off.", "The crystal's relaxation began in space group C2 with 9 atoms in the primitive cell, and didn't keep that symmetry.", "The magnetic order is undecided, since the lowest states are too close to rank with confidence. One of them has opposed spins and no net moment, and the values are for another. Spins are parallel out to 2.70 Å, and opposed in all of the O3–O5 pairs at 2.74 Å and in all of the O1–O5 pairs at 2.74 Å.", "This is the lowest state found from 38 collinear starts. The list's distances and energies, per O, are from rougher runs with fewer k-points, on one structure close to the final one. With the two compared states relaxed and with the full k-points, this state lies 16.4 meV per O below parallel spins. With the full k-points, and relaxed, the order that promised the most (at −1.4 in the rougher runs) lies 3.0 meV per O above this state. The list leaves out further states, from −14.9 up.", "A start with parallel spins that is relaxed from this order's structure ends 8.4 meV per O above it. So the larger difference holds a change of structure, and isn't only a coupling of the spins.", "This order would keep the crystal's symmetry, but gains by a distortion that changes it, to which another order led."]}}